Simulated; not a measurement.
{"material": "I4₁md NbAs(101) on P3₁21 BaZnO₂(10-10)", "family": "metals on semiconductors and insulators", "design": {"substrate": "BaZnO2", "film": "NbAs", "fit": 1}, "method": "One abrupt interface between two stoichiometric slabs in vacuum, at 0 K, with the film strained to the substrate. Indices are on the axes of each space group's standard setting. Each crystal was relaxed beforehand in r²SCAN+rVV10 in VASP. The learned potential PET-MAD ranked its faces and endings, and with D3 chose the arrangement, and but for magnetic metals and some other magnets set the film's thinning and inner displacements and each slab's far face, which DFT holds as they are. r²SCAN+rVV10 in our DFT code (PAW, 480 eV, dipole correction) relaxed up to 6 Å on each side of the interface, and the same atoms of each slab alone, for up to three pairs of endings. The values are those of the pair with the highest work of separation less the cost of its two cuts, which is the potential's less what the bare slabs gain in DFT. Band edges are those of the unstrained bulk crystals in HSE06, plus any spin–orbit shift from r²SCAN in VASP, lined up by the atoms' potentials in each slab's middle, and followed to the interface along any field there.", "check_against_measurements": {"summary": "The barriers were compared with published measurements on 249 pairs, whatever face was measured and with a pair's two barriers related by its measured gap, and were 0.45 eV off for electrons and 0.53 for holes (root mean square), with the largest misses on wide gaps. Their differences between two substrates under one metal beat predicting none, though for electrons only narrowly without the gaps of over 5 eV, but those between two metals on one substrate didn't: they were 0.44 eV off against 0.38, though 70% of those measured at 0.2 eV or more had the right sign. The works were compared with those of 62 pairs, mostly from liquid drops on ceramics or glass and then raised by 28% (the median by which the solid metals' calculated surface energies exceed their liquids' measured surface tensions), and were 0.76 J/m² too high on average, most of all on nitrides, SiC and diamond, and their differences were worse than predicting none (1.04 against 0.54 J/m²). The dipole is unchecked. Where two metals' barriers were calculated to differ by 0.65 eV or more, the measured difference was typically a third of that, so a ranking of metals is the calculation's, and may not hold in real contacts. The 25 electron barriers that were calculated at 0.6 eV or less, with 1.5 eV or more for holes, were 0.5 eV too low on average. About a fifth of the library was added after this comparison: most of its magnets, ordered alloys and semimetals, every crystal of over 24 atoms, and those with Pr, Nd or a noble gas. Eleven electron barriers with those metals, seven of them Cr's, were then 0.77 eV off, or 0.43 without Cr on BN, which was 2.2 eV too low. Three more were stopped unfinished.", "properties": {"electron barrier": {"bar": "missed, with an error in a change of substrate of 0.63 eV, against a bar of 0.40 and 1.31 for predicting no change", "least_change_taken_as_resolved": "0.65 eV"}, "hole barrier": {"bar": "missed, with an error in a change of substrate of 0.80 eV, against a bar of 0.40 and 1.71 for predicting no change", "least_change_taken_as_resolved": "0.8 eV"}}, "failed": {"a barrier's change between two metals on one substrate": "an error of 0.44 eV, against a bar of 0.40 and 0.38 for predicting no change", "work of separation": "an error in a change of 1.04 J/m², against a bar of 0.45 and 0.54 for predicting no change"}}, "known_limit": "Against measurements of liquid metals on crystals with a gap, this method's works of separation did worse than predicting no change. They are those of ideal, clean faces, and can be many times the measured ones, above all on diamond, SiC and nitrides.", "warnings": ["Nothing tests how far the two crystals would react in time, or whether this interface could be grown. Other faces, endings or oxygen contents can give very different values."], "caution": "Some of these results are doubtful; see the notes after them.", "substrate": {"formula": "BaZnO2", "space_group": "P3_121", "lattice_lengths_A": [5.863, 5.863, 6.701], "face": "(10-10)", "cells_in_the_ending": 1, "outer_planes_before_relaxing": "O, BaZn at 0.6 Å, O at 1.3 Å, BaO at 2.3 Å", "on_the_relaxed_bare_face": "each element's outermost atom lies at a depth of 0.0 Å for O, 0.3 Å for Ba and 0.6 Å for Zn", "hse06_gap_eV": 3.98, "r2scan_rvv10_gap_without_spin_orbit_coupling_eV": 2.82, "spin_orbit_coupling_included": true, "bare_ionisation_energy_eV": 5.36, "bare_electron_affinity_eV": 1.38}, "film": {"formula": "NbAs", "space_group": "I4_1md", "lattice_lengths_A": [3.454, 3.454, 11.718], "face": "(101)", "cells_in_the_ending": 1, "outer_planes_before_relaxing": "As, Nb at 0.6 Å, Nb at 1.4 Å, As at 2.5 Å", "on_the_relaxed_bare_face": "each element's outermost atom lies at a depth of 0.0 Å for As and 0.7 Å for Nb", "note": "The lattice lengths are the unstrained crystal's, and the bare levels the strained film's.", "bare_work_function_eV": 4.43}, "fit": "4 cells of NbAs(101) on 2 of BaZnO₂(10-10), with [010] along [0001], in 78.6 Å² and 160 atoms; the film is strained by −3.0% and −4.0% in the plane and +3.1% along its normal", "values": {"electron_barrier_eV": 0.65, "hole_barrier_eV": 3.33, "work_of_separation_J_per_m2": 2.08, "shortest_distance_across_A": 1.91, "interface_dipole_eV": 2.4}, "standard_errors": {}, "definitions": {"electron_barrier_eV": "The substrate's conduction edge less the Fermi level.", "hole_barrier_eV": "The Fermi level less the substrate's valence edge.", "work_of_separation_J_per_m2": "The energy to part the interface into two relaxed slabs, with the film still strained.", "shortest_distance_across_A": "The shortest distance between an atom of the substrate and one of the film.", "interface_dipole_eV": "How far joining raises the film's levels against the substrate's, from where a common vacuum level puts them."}, "search": ["the learned potential PET-MAD, with D3's dispersion, relaxed 96 placings of 6 pairs of endings, and has a work of separation of 2.31 J/m² for this one", "BaZnO₂ ends, before relaxing and in one cell of its face, in O, BaZn at 0.6 Å, O at 1.3 Å, BaO at 2.3 Å", "NbAs ends, before relaxing and in one cell of its face, in As, Nb at 0.6 Å, Nb at 1.4 Å, As at 2.5 Å"], "other_endings": ["in the same DFT with BaZnO₂ ending in ZnO, ZnO at 0.8 Å, BaO at 1.3 Å, O at 2.3 Å, which ranks 0.35 J/m² behind: electron barrier 2.28 eV, hole barrier 1.70 eV, dipole −0.10 eV and work of separation 1.70 J/m², with a bare ionisation energy of 6.23 eV for BaZnO₂ and Nb–O nearest across (its joined cell's furthest atom, of O, moved 1.91 Å; less sure, for a rearranged joined cell and the start of a reaction or of mixing)", "in the same DFT with BaZnO₂ ending in BaO, O at 1.1 Å, BaZn at 1.8 Å, O at 2.4 Å, which ranks 0.97 J/m² behind: electron barrier 0.95 eV, hole barrier 3.03 eV, dipole +3.33 eV and work of separation 1.07 J/m², with a bare ionisation energy of 4.13 eV for BaZnO₂ and Nb–O nearest across (its joined cell's furthest atom, of Ba, moved 1.40 Å; less sure, for a rearranged joined cell)"], "bonding": "shortest distance across 1.91 Å (Nb–O, the film's atom first); contacts within 1.17 times their covalent radii and 0.7 Å of both atoms' shortest: Nb–O 6.4 per nm² at 1.91–2.11 Å, As–Zn 1.3 per nm² at 2.81 Å, Nb–Zn 2.5 per nm² at 2.84–2.98 Å, As–Ba 6.4 per nm² at 3.11–3.44 Å, Nb–Ba 1.3 per nm² at 3.65 Å", "structure": {"cell_A": [[0.0, 6.701, 0.0], [-11.726, 0.0, 0.0], [0.0, 0.0, 48.0]], "symbols": "O Ba Zn O O Zn Ba O O Ba Zn O O Ba Zn O O Zn Ba O O Ba Zn O O Ba Zn O O Zn Ba O O Ba Zn O O Ba Zn O O Zn Ba O O Ba Zn O O Ba Zn O O Zn Ba O O Ba Zn O O Ba Zn O O Zn Ba O O Ba Zn O O Ba Zn O O Zn Ba O O Ba Zn O O Ba Zn O O Zn Ba O O Ba Zn O As Nb Nb As As Nb Nb As As Nb Nb As As Nb Nb As As Nb Nb As As Nb Nb As As Nb Nb As As Nb Nb As As Nb Nb As As Nb Nb As As Nb Nb As As Nb Nb As As Nb Nb As As Nb Nb As As Nb Nb As As Nb Nb As", "substrate_atoms": 96, "positions_from_the_learned_potential_A": [[-1.63, 4.74, 7.35], [-5.0, 4.15, 7.31], [-4.77, 1.0, 8.28], [-0.45, 1.94, 8.01], [-3.45, 2.29, 8.77], [-1.8, 3.29, 8.58], [-1.9, 6.57, 8.98], [-4.56, 6.04, 9.09], [-0.91, 4.14, 10.23], [-5.02, 2.34, 10.92], [-5.42, 5.52, 10.78], [-0.73, 0.28, 11.47], [-4.54, 4.75, 12.32], [-1.92, 4.47, 12.57], [-1.72, 1.12, 12.92], [-3.44, 1.96, 12.96], [-0.51, 2.51, 13.74], [-4.65, 3.35, 13.78], [-4.85, 0.0, 14.13], [-1.6, 6.42, 14.38], [-3.75, 4.19, 15.26], [-2.03, 2.23, 15.89], [-2.43, 5.58, 15.89], [-3.75, 0.28, 16.52], [-1.6, 4.75, 17.4], [-4.85, 4.47, 17.64], [-4.65, 1.12, 17.99], [-0.51, 1.96, 18.03], [-3.44, 2.51, 18.82], [-1.72, 3.35, 18.86], [-1.92, 0.0, 19.21], [-4.54, 6.42, 19.45], [-0.82, 4.19, 20.33], [-4.96, 2.23, 20.97], [-5.36, 5.58, 20.97], [-0.91, 0.29, 21.63], [-4.59, 5.01, 22.68], [-1.95, 4.65, 22.52], [-1.73, 1.2, 23.16], [-3.36, 2.27, 23.19], [-0.47, 2.64, 23.68], [-4.78, 3.43, 23.72], [-4.83, 0.2, 24.58], [-1.79, 6.49, 24.58], [-3.64, 5.28, 26.38], [-1.89, 3.51, 25.66], [-2.11, 0.1, 26.48], [-3.56, 1.76, 26.39], [-7.5, 4.74, 7.35], [-10.86, 4.15, 7.31], [-10.63, 1.0, 8.28], [-6.31, 1.94, 8.01], [-9.31, 2.29, 8.77], [-7.67, 3.29, 8.58], [-7.77, 6.57, 8.98], [-10.42, 6.04, 9.09], [-6.78, 4.14, 10.23], [-10.88, 2.34, 10.92], [-11.28, 5.52, 10.78], [-6.6, 0.28, 11.47], [-10.4, 4.75, 12.32], [-7.78, 4.47, 12.57], [-7.58, 1.12, 12.92], [-9.3, 1.96, 12.96], [-6.37, 2.51, 13.74], [-10.51, 3.35, 13.78], [-10.71, 0.0, 14.13], [-7.47, 6.42, 14.38], [-9.61, 4.19, 15.26], [-7.89, 2.23, 15.89], [-8.29, 5.58, 15.89], [-9.61, 0.28, 16.52], [-7.47, 4.75, 17.4], [-10.71, 4.47, 17.64], [-10.51, 1.12, 17.99], [-6.37, 1.96, 18.03], [-9.3, 2.51, 18.82], [-7.58, 3.35, 18.86], [-7.78, 0.0, 19.21], [-10.4, 6.42, 19.45], [-6.68, 4.19, 20.33], [-10.82, 2.23, 20.97], [-11.22, 5.58, 20.97], [-6.74, 0.22, 21.56], [-10.45, 4.92, 22.58], [-7.85, 4.56, 22.7], [-7.7, 1.04, 22.94], [-9.3, 2.07, 23.14], [-6.33, 2.44, 23.53], [-10.51, 3.47, 23.98], [-10.78, 0.06, 24.48], [-7.85, 6.48, 24.58], [-9.59, 4.17, 25.52], [-7.85, 2.26, 25.61], [-8.43, 5.56, 26.41], [-8.95, 1.9, 27.74], [-0.9, 5.28, 40.69], [-10.49, 5.28, 39.36], [-1.31, 0.25, 38.67], [-9.04, 0.25, 38.02], [-0.0, 5.28, 37.17], [-9.41, 5.28, 36.01], [-0.35, 0.25, 35.22], [-8.05, 0.25, 34.57], [-10.75, 5.28, 33.77], [-8.44, 5.28, 32.6], [-11.11, 0.25, 31.81], [-1.22, 5.27, 31.19], [-9.78, 5.25, 30.35], [-1.57, 0.23, 29.25], [-10.06, 0.3, 28.48], [-0.19, 5.32, 27.7], [-6.76, 0.26, 40.69], [-4.63, 0.25, 39.36], [-7.17, 1.93, 38.67], [-3.18, 1.93, 38.02], [-5.87, 0.25, 37.17], [-3.55, 0.25, 36.01], [-6.21, 1.93, 35.22], [-2.18, 1.93, 34.57], [-4.89, 0.26, 33.77], [-2.58, 0.25, 32.6], [-5.22, 1.94, 31.81], [-7.07, 0.25, 31.16], [-3.91, 0.26, 30.34], [-7.49, 1.95, 29.25], [-4.12, 1.88, 28.18], [-6.13, 0.24, 27.75], [-0.9, 1.93, 40.69], [-10.49, 1.92, 39.36], [-1.31, 3.6, 38.67], [-9.04, 3.6, 38.02], [-0.0, 1.93, 37.17], [-9.41, 1.93, 36.01], [-0.35, 3.6, 35.22], [-8.05, 3.6, 34.57], [-10.75, 1.93, 33.77], [-8.43, 1.93, 32.62], [-11.12, 3.61, 31.83], [-1.22, 1.93, 31.18], [-9.8, 1.96, 30.43], [-1.54, 3.6, 29.24], [-10.06, 3.56, 28.38], [-0.28, 1.85, 27.71], [-6.76, 3.61, 40.69], [-4.63, 3.6, 39.36], [-7.17, 5.28, 38.67], [-3.18, 5.28, 38.02], [-5.87, 3.6, 37.17], [-3.55, 3.6, 36.01], [-6.21, 5.28, 35.22], [-2.18, 5.28, 34.57], [-4.89, 3.61, 33.77], [-2.58, 3.6, 32.61], [-5.22, 5.28, 31.8], [-7.06, 3.61, 31.17], [-3.89, 3.6, 30.32], [-7.48, 5.27, 29.18], [-4.1, 5.3, 28.2], [-6.06, 3.64, 27.77]], "relaxed_positions_A": [[-1.63, 4.74, 7.35], [-5.0, 4.15, 7.31], [-4.77, 1.0, 8.28], [-0.45, 1.94, 8.01], [-3.45, 2.29, 8.77], [-1.8, 3.29, 8.58], [-1.9, 6.57, 8.98], [-4.56, 6.04, 9.09], [-0.91, 4.14, 10.23], [-5.02, 2.34, 10.92], [-5.42, 5.52, 10.78], [-0.73, 0.28, 11.47], [-4.54, 4.75, 12.32], [-1.92, 4.47, 12.57], [-1.72, 1.12, 12.92], [-3.44, 1.96, 12.96], [-0.51, 2.51, 13.74], [-4.65, 3.35, 13.78], [-4.85, 0.0, 14.13], [-1.6, 6.42, 14.38], [-3.75, 4.19, 15.26], [-2.03, 2.23, 15.89], [-2.43, 5.58, 15.89], [-3.75, 0.28, 16.52], [-1.6, 4.75, 17.4], [-4.85, 4.47, 17.64], [-4.65, 1.12, 17.99], [-0.51, 1.96, 18.03], [-3.44, 2.51, 18.82], [-1.72, 3.35, 18.86], [-1.92, 0.0, 19.21], [-4.54, 6.42, 19.45], [-0.82, 4.19, 20.33], [-4.96, 2.23, 20.97], [-5.36, 5.58, 20.97], [-0.89, 0.29, 21.62], [-4.58, 4.99, 22.66], [-1.96, 4.65, 22.53], [-1.71, 1.2, 23.19], [-3.36, 2.23, 23.13], [-0.49, 2.68, 23.66], [-4.75, 3.42, 23.72], [-4.85, 0.18, 24.61], [-1.73, 6.48, 24.6], [-3.67, 5.32, 26.38], [-1.92, 3.54, 25.68], [-2.16, 0.12, 26.51], [-3.58, 1.75, 26.37], [-7.5, 4.74, 7.35], [-10.86, 4.15, 7.31], [-10.63, 1.0, 8.28], [-6.31, 1.94, 8.01], [-9.31, 2.29, 8.77], [-7.67, 3.29, 8.58], [-7.77, 6.57, 8.98], [-10.42, 6.04, 9.09], [-6.78, 4.14, 10.23], [-10.88, 2.34, 10.92], [-11.28, 5.52, 10.78], [-6.6, 0.28, 11.47], [-10.4, 4.75, 12.32], [-7.78, 4.47, 12.57], [-7.58, 1.12, 12.92], [-9.3, 1.96, 12.96], [-6.37, 2.51, 13.74], [-10.51, 3.35, 13.78], [-10.71, 0.0, 14.13], [-7.47, 6.42, 14.38], [-9.61, 4.19, 15.26], [-7.89, 2.23, 15.89], [-8.29, 5.58, 15.89], [-9.61, 0.28, 16.52], [-7.47, 4.75, 17.4], [-10.71, 4.47, 17.64], [-10.51, 1.12, 17.99], [-6.37, 1.96, 18.03], [-9.3, 2.51, 18.82], [-7.58, 3.35, 18.86], [-7.78, 0.0, 19.21], [-10.4, 6.42, 19.45], [-6.68, 4.19, 20.33], [-10.82, 2.23, 20.97], [-11.22, 5.58, 20.97], [-6.71, 0.26, 21.52], [-10.42, 4.87, 22.52], [-7.83, 4.56, 22.76], [-7.65, 1.04, 22.95], [-9.32, 1.96, 23.11], [-6.34, 2.48, 23.56], [-10.5, 3.4, 23.94], [-10.76, -0.03, 24.43], [-7.71, 6.5, 24.57], [-9.43, 4.25, 25.27], [-7.87, 2.21, 25.64], [-8.38, 5.51, 26.4], [-8.94, 1.93, 27.79], [-0.83, 5.27, 40.74], [-10.42, 5.27, 39.41], [-1.24, 0.24, 38.71], [-8.98, 0.24, 38.06], [0.06, 5.27, 37.22], [-9.34, 5.27, 36.06], [-0.28, 0.24, 35.27], [-7.98, 0.24, 34.61], [-10.68, 5.27, 33.82], [-8.37, 5.27, 32.65], [-11.06, 0.23, 31.87], [-1.18, 5.27, 31.23], [-9.71, 5.26, 30.4], [-1.54, 0.21, 29.28], [-10.06, 0.3, 28.53], [-0.12, 5.29, 27.74], [-6.69, 0.25, 40.74], [-4.56, 0.24, 39.41], [-7.1, 1.92, 38.71], [-3.12, 1.92, 38.06], [-5.8, 0.24, 37.22], [-3.48, 0.24, 36.06], [-6.14, 1.92, 35.27], [-2.12, 1.92, 34.61], [-4.82, 0.25, 33.82], [-2.52, 0.24, 32.63], [-5.17, 1.93, 31.85], [-7.01, 0.25, 31.2], [-3.88, 0.26, 30.33], [-7.48, 1.94, 29.28], [-4.07, 1.91, 28.21], [-6.09, 0.26, 27.82], [-0.83, 1.92, 40.74], [-10.42, 1.91, 39.41], [-1.24, 3.6, 38.71], [-8.98, 3.59, 38.06], [0.06, 1.92, 37.22], [-9.34, 1.92, 36.06], [-0.28, 3.59, 35.27], [-7.98, 3.59, 34.61], [-10.68, 1.92, 33.82], [-8.36, 1.92, 32.67], [-11.07, 3.6, 31.87], [-1.18, 1.91, 31.22], [-9.74, 1.92, 30.49], [-1.49, 3.59, 29.3], [-10.09, 3.52, 28.53], [-0.31, 1.85, 27.74], [-6.69, 3.6, 40.74], [-4.56, 3.59, 39.41], [-7.1, 5.27, 38.71], [-3.12, 5.27, 38.06], [-5.8, 3.59, 37.22], [-3.48, 3.59, 36.06], [-6.14, 5.27, 35.27], [-2.12, 5.27, 34.61], [-4.82, 3.6, 33.82], [-2.52, 3.59, 32.63], [-5.17, 5.27, 31.84], [-7.01, 3.6, 31.2], [-3.86, 3.59, 30.32], [-7.43, 5.28, 29.22], [-4.07, 5.28, 28.25], [-6.05, 3.62, 27.8]], "largest_force_eV_per_A": 0.049}, "notes_on_the_results": {"warnings": ["The joined cell has rearranged, moving an atom of O in BaZnO₂ by 2.1 Å, and another search could end elsewhere.", "The crystals have begun to react or mix, and the values include that. These atoms have lost at least half of their shortest bonds to their own crystal, and are bonded to the other: 2 O of BaZnO₂ (from Zn to Nb)."]}, "run_times": ["structure search with the learned potential PET-MAD and D3 (160 atoms): 535 s on 16 vCPUs (AMD EPYC).", "r²SCAN+rVV10 potentials and edges of a bulk crystal in our DFT code (12 atoms): 10 s on 16 vCPUs (Intel Xeon).", "HSE06 band edges of a bulk crystal in our DFT code (12 atoms): 13 s on 16 vCPUs (AMD EPYC).", "r²SCAN+rVV10 relaxation of a slab in our DFT code, 7 runs (64 to 160 atoms): 93 to 1,102 s each on 16 vCPUs (AMD EPYC, Intel Xeon).", "r²SCAN+rVV10 single point of a slab in our DFT code, 3 runs (160 atoms): 350 to 510 s each on 60 vCPUs (Intel Xeon).", "r²SCAN+rVV10 single point of a slab in our DFT code, 4 runs (64 to 96 atoms): 75 to 191 s each on 16 vCPUs (AMD EPYC, Intel Xeon)."]}